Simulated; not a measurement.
{"formula": "CuPdP2O7", "space_group": "C2/c", "property": "pair of antisites", "of": {"defect": "Cu and Pd on each other's sites", "charge": 0}, "method": {"name": "r²SCAN supercell, relaxed in a fixed cell", "program": "dft", "known_error": "It wasn't checked against measurement; in our tests larger cells changed it by up to 0.52 eV, and may change it by more where the two atoms aren't neighbours or leave their sites."}, "notes": ["Two nearby atoms of unlike elements, from among Cu and Pd, were exchanged in a ferromagnetic supercell of 132 atoms that repeats every 12.3 Å, and all atoms were relaxed in the fixed cell.", "Only the neutral defect was calculated, though in a crystal with a gap a charged one may cost less.", "The remaining notes are on the crystal's structure and ground state.", "r²SCAN can choose the wrong magnetic order, or give one to a crystal that really has none."], "caution": "The crystal's structure or ground state is in some doubt; see the notes after the results.", "values": {"energy_to_exchange_two_nearby_atoms_eV": 0.24}, "structure": {"cell": {"a": 12.946, "b": 5.159, "c": 8.129, "beta": 99.37}, "sites": [["Cu", "4c", 0.25, 0.25, 0], ["Pd", "4a", 0, 0, 0], ["P", "8f", 0.1116, 0.3724, 0.2659], ["O", "4e", 0, 0.5142, 0.25], ["O", "8f", 0.1128, 0.265, 0.0869], ["O", "8f", 0.1155, 0.161, 0.3966], ["O", "8f", 0.1943, 0.4232, 0.8005]], "relaxed_in": "r²SCAN", "starting_structure": "a guess, made by putting other elements into another crystal's structure, and relaxing or resizing it with learned potentials"}, "ground_state": {"method": "r²SCAN", "program": "dft", "energy_above_hull_meV_per_atom": 0, "magnetic_order": "ferromagnetic", "kind_of_order_is_decided_in_this_method": false}, "notes_on_the_results": {"notes": ["The pair is Cu–Pd (3.48 Å), whose exchange takes 0.24 eV.", "The mean distance to the atoms that were nearest to each site goes from 1.95 to 2.02 Å with Pd on Cu's site (4 O) and from 2.03 to 1.95 Å with Cu on Pd's site (4 O).", "The exchanged atoms' moments: Cu −0.7 μB, against +0.7 on its own site. Each is counted in a sphere whose size follows the atom's shortest bond, so part of a change can come from that. It changes the crystal's net moment by −2.00 μB. The crystal's gap in r²SCAN is 1.02 eV, and the swap leaves no level deep in it, and no free electrons or holes. Its filled levels lie up to about 0.2 eV above the valence band.", "A learned potential (PET-OMat) gave DFT its first guess, and found no other low minimum by pushing the atoms around this pair, leaving aside any in which it goes back.", "The remaining notes are on the crystal's structure and ground state.", "The magnetic order is undecided, since the lowest states are too close to rank with confidence.", "The gap depends on the order: in r²SCAN and on the same k-points, another state, with opposed spins and no net moment, has a gap that is 0.17 eV wider.", "Without a U, the gap in r²SCAN of a compound with moments on an open d shell can be several times too narrow."]}, "run_times": {"this_property": ["The learned potential PET-OMat, relaxations of a supercell with an antisite pair (132 atoms, 1 defect position): 3.3 min on 16 vCPUs (AMD EPYC).", "r²SCAN relaxation in a fixed cell, 3 runs (132 atoms, 4 k-points, spin-polarised): from 91 s (4 steps) to 2.4 min (6 steps) on 16 vCPUs (Intel Xeon), summing to 6.0 min.", "r²SCAN single point, 5 runs (spin-polarised): from 19 s (22 atoms, 72 k-points) to 4.5 min (132 atoms, 12 k-points) on 16 vCPUs, summing to 7.9 min.", "r²SCAN single point (22 atoms, 24 k-points, spin-polarised): 17 s on 4 vCPUs (Intel Xeon).", "Together these used 4.6 vCPU-hours.", "Its runs, timed or not, include those on the perfect crystal."]}}